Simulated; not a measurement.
{"property": "ideal tensile strength", "host": "VN", "host_structure": "rock-salt", "load": "tension along [1 1 0]", "series": ["Ideal strengths of rock-salt VN", "The ideal strength of rock-salt crystals in tension along [1 1 0]"], "definition": "The crystal is stretched along [1 1 0], which is z, with its atoms and the other five stresses relaxed. The x axis is along [0 0 1]. The ideal strength is the first peak of the true stress against the engineering strain, along a path that keeps the cell's periodicity and the symmetry that the load leaves. It is an upper bound for a crystal with no defects, and real ones usually fail far below it.", "method": "r²SCAN, PBEsol and RPBE each relaxed the crystal and followed its own path, in VASP 6.6.1 (a patched build), in a cell of 2 atoms with 9,261 k-points and Methfessel–Paxton smearing of 0.2 eV. All values are from plane waves to 600 eV and the PAW datasets V_sv_GW and N_GW_new. Stresses were corrected for the basis's Pulay stress. An optimiser of ours relaxed whatever the load's symmetry leaves free, until what was left should change the stress by about 1% or 0.02 GPa, though a point, even the peak, can be some 6% high where the crystal is about to give way. The highest point was then nudged, within that symmetry, and relaxed again more tightly. A fall of under 2% or 0.12 GPa isn't counted as a peak. The peak is the highest calculated point, so its strain can be off by half a step, and its stress can be about 2% low. The runs had no spin, and at the highest stress a start from parallel moments found no lower state. There is no spin–orbit coupling, zero-point motion or temperature.", "known_errors": "On the cases calculated so far, the main method missed its check against published measurements, most of them taken from abstracts or at second hand: the limit in tension should be at least the strength of the best whiskers, nanowires and sheets, and was 2.4 times that at the median of 31 axes. But it was over 10% below in 5, mostly fcc metals along [1 1 0], whose measurements are themselves doubtful. Over all, the order was right in 84% of the pairs whose measurements differ by over 30%. In a sample of cases, a finer k-mesh with less smearing moved most peaks by under 1%, but several metals' by up to 7%. Where a curve pauses, the mesh can also decide whether that pause counts as the first peak, and so change the value severalfold. Single points in a second code, our DFT code, on the same structures gave most peak stresses within 2%, and all over 1 GPa within 6%. A metal's first slope is less certain than its peak. ", "doubts": ["Some of these results are doubtful; see the notes after them."], "peak_stress_GPa": {"r2SCAN": 57.5, "PBEsol": 59.3, "RPBE": 47.7}, "agreement": "The methods span 11.6 GPa, or 21% of their mean size.", "strain_at_the_peak_percent": {"r2SCAN": 40.0, "PBEsol": 37.5, "RPBE": 37.5}, "how_the_path_ends": {"r2SCAN, PBEsol and RPBE": "The stress passes through a smooth peak."}, "earlier_instability": "Whether a distortion that the path forbids sets in earlier wasn't tested.", "peak_stress_over_modulus_under_this_load_r2SCAN": 0.136, "unstrained_crystal": {"space_group": "Fm-3m (225)", "conventional_cell_to_which_the_indices_refer": {"r2SCAN": {"a_ang": 4.099}, "PBEsol": {"a_ang": 4.073}, "RPBE": {"a_ang": 4.141}}, "modulus_under_this_load_from_the_elastic_constants_r2SCAN_GPa": 424, "the_same_from_a_parabola_through_the_path's_first_three_points_r2SCAN_GPa": 425, "structure_r2SCAN": {"cell_ang": [[2.05, -1.449, 1.449], [2.05, 1.449, 1.449], [0.0, 0.0, 2.899]], "atoms_ang": ["V 0.000 0.000 0.000", "N 2.050 0.000 2.899"]}}, "path_r2SCAN": {"columns": ["strain_percent", "stress_GPa", "energy_meV_per_atom", "volume_change_percent", "strain_along_x_percent", "strain_along_y_percent", "the_V–N_bond_that_stretches_most_ang"], "rows": ["0.0 | 0.01 | 0.0 | 0.0 | 0.0 | 0.0 | 2.05", "1.0 | 4.07 | 1.1 | 0.4 | -0.2 | -0.4 | 2.056", "2.5 | 9.46 | 6.5 | 1.0 | -0.4 | -1.0 | 2.065", "5.0 | 16.3 | 23.8 | 1.8 | -0.9 | -2.1 | 2.08", "7.5 | 19.0 | 46.8 | 2.2 | -1.5 | -3.5 | 2.094", "10.0 | 21.8 | 72.3 | 2.7 | -2.0 | -4.8 | 2.109", "12.5 | 26.7 | 102.2 | 3.4 | -2.5 | -5.7 | 2.127", "15.0 | 32.2 | 138.3 | 4.3 | -3.1 | -6.4 | 2.149", "17.5 | 37.8 | 180.9 | 5.6 | -3.6 | -6.8 | 2.174", "20.0 | 42.8 | 229.4 | 6.9 | -4.1 | -7.2 | 2.199", "22.5 | 46.9 | 282.9 | 8.3 | -4.6 | -7.4 | 2.226", "25.0 | 50.2 | 340.4 | 9.8 | -5.1 | -7.4 | 2.254", "27.5 | 52.7 | 401.1 | 11.5 | -5.6 | -7.4 | 2.284", "30.0 | 54.7 | 464.1 | 13.2 | -6.0 | -7.3 | 2.314", "32.5 | 56.0 | 528.9 | 15.0 | -6.5 | -7.2 | 2.345", "35.0 | 57.0 | 594.9 | 17.0 | -6.8 | -7.0 | 2.376", "37.5 | 57.3 | 661.3 | 18.9 | -7.2 | -6.8 | 2.407", "40.0 | 57.5 | 728.0 | 20.9 | -7.5 | -6.7 | 2.439", "42.5 | 57.2 | 794.6 | 22.9 | -7.8 | -6.4 | 2.471", "45.0 | 56.7 | 860.5 | 25.0 | -8.0 | -6.3 | 2.502", "47.5 | 55.9 | 925.6 | 27.0 | -8.3 | -6.1 | 2.534"]}, "path_PBEsol_strain_percent_and_stress_GPa": "0.0 0.01; 1.0 4.0; 2.5 9.36; 5.0 16.5; 7.5 20.4; 10.0 23.5; 12.5 28.7; 15.0 34.7; 17.5 40.4; 20.0 45.5; 22.5 49.5; 25.0 52.9; 27.5 55.2; 30.0 57.1; 32.5 58.4; 35.0 59.1; 37.5 59.3; 40.0 59.1; 42.5 58.7; 45.0 58.1; 47.5 57.3", "path_RPBE_strain_percent_and_stress_GPa": "0.0 0.0; 1.0 3.57; 2.5 8.36; 5.0 14.6; 7.5 17.8; 10.0 20.5; 12.5 24.7; 15.0 29.6; 17.5 34.1; 20.0 38.0; 22.5 41.0; 25.0 43.4; 27.5 45.1; 30.0 46.4; 32.5 47.3; 35.0 47.6; 37.5 47.7; 40.0 47.5; 42.5 47.1; 45.0 46.5", "at_the_highest_stress_r2SCAN": {"space_group": "Immm (71)", "stresses_xx_yy_zz_yz_xz_xy_GPa_tension_positive": [-0.08, 0.0, 57.5, 0.0, 0.0, 0.0], "bonds_in_the_cell_with_their_lengths_unstrained_and_here_ang": ["4 V–N: 2.05 to 2.44", "2 V–N: 2.05 to 1.90"], "structure": {"cell_ang": [[1.896, -1.353, 2.029], [1.896, 1.353, 2.029], [0.0, 0.0, 4.058]], "atoms_ang": ["V 0.000 0.000 0.000", "N 1.896 0.000 4.058"]}}, "notes_on_the_results": {"doubts": ["In r²SCAN this structure is unstable, or nearly so, even with no load: its lowest phonon is 8.68i THz at q = (1, 0, 0), and its stiffness's least eigenvalue 149 GPa. So the values are those of a crystal that may distort only as far as its cell and symmetry allow."]}, "run_times": ["r²SCAN relaxation of the crystal, in VASP (2 atoms): 240 s on 16 vCPUs (AMD EPYC).", "r²SCAN relaxations along the path, in VASP, 2 runs (2 atoms): 837 to 1,259 s each on 16 vCPUs (AMD EPYC).", "r²SCAN single point at the peak, and a trial of moments, in VASP (2 atoms): 676 s on 16 vCPUs (AMD EPYC).", "r²SCAN phonons and stiffness of the unstrained crystal, in VASP (32 atoms): 2,431 s on 32 vCPUs (AMD EPYC).", "PBEsol relaxation of the crystal, in VASP (2 atoms): 30 s on 16 vCPUs (AMD EPYC).", "PBEsol relaxations along the path, in VASP (2 atoms): 769 s on 16 vCPUs (AMD EPYC).", "RPBE relaxation of the crystal, in VASP (2 atoms): 35 s on 16 vCPUs (Intel Xeon).", "RPBE relaxations along the path, in VASP (2 atoms): 733 s on 16 vCPUs (Intel Xeon)."]}